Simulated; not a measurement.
{"property": "segregation of a dopant, solute or vacancy to a planar fault", "host": "GaN", "host_structure": "wurtzite", "fault": "prismatic stacking fault on (1 1 -2 0), with a shift of 1/2[1 -1 0 1]", "guest": "interstitial H, at a charge of +1", "series": ["Interstitials at the prismatic stacking fault on (1 1 -2 0), with a shift of 1/2[1 -1 0 1] in wurtzite GaN"], "definition": "A segregation energy is that of the cell with the guest at a site, less that with it at the reference, 10.4 Å from the fault's middle. A negative one means that the fault binds the guest. The cell has a uniform background of opposite charge, and no free carriers. The record is for this charge alone, which needn't be the stable one.", "method": "r²SCAN, with plane waves and PAW, in a fixed periodic cell of 240 sites, in which the faults lie 24 Å apart and the guest 10.4 Å from its images. The learned potential PET-MAD, which knows no charge, relaxed 52 starts, in the empty spheres and bonds near the fault and far from it. r²SCAN relaxed every atom from 36 starts, among them the potential's lowest forms, shaken and without symmetry. The plane waves faded out smoothly about a cutoff of 510 eV, with Gaussian smearing of 0.01 eV, and energies are taken to zero width. The k-mesh was 2×2×1, shifted off Γ. The DFT code's search for lower electronic states ran on each final structure, and included magnetic ones. HSE06 and PBEsol repeated the main sites as single points on r²SCAN's structures, at 480 and 480 eV. The structures were scaled by 1.000 for PBEsol, which brings the pure host to that functional's own volume. There is no spin–orbit coupling, and no vibration or temperature. Neighbours are listed out to 2.37 Å, or to 1.22 times the nearest one's distance if that is more.", "known_errors": "No segregation energy has been checked against a measurement. Wider or longer cells moved ten guests' energies by 0.003 eV (3%) on average, and at most by 0.019. A search with about three times the starts, and harder shakes, changed one of 32 cases drawn at random by over 0.01 eV: an interstitial H, by 0.08. None of those guests had a lone pair.", "segregation_energy_on_the_lowest_site_found_in_the_fault's_own_layers_eV": {"r2SCAN": -1.08, "HSE06": -1.063, "PBEsol": -1.053}, "agreement": "The methods agree on the sign. They span 0.027, or 3% of their mean size.", "sites": [{"height_ang": -0.46, "segregation_energy_eV": {"r2SCAN": -1.08, "HSE06": -1.063, "PBEsol": -1.053}, "r2SCAN": {"neighbours_ang": "1 N at 1.026, 1 Ga at 2.310, 2 Ga at 2.317", "bader_charge_e": 0.34, "gap_on_a_mesh_that_misses_the_band_edges_eV": 3.05}}, {"height_ang": -1.32, "segregation_energy_eV": {"r2SCAN": -0.623}, "r2SCAN": {"neighbours_ang": "1 N at 1.023, 1 Ga at 2.017, 2 Ga at 2.219, 1 N at 2.348", "bader_charge_e": 0.27, "gap_on_a_mesh_that_misses_the_band_edges_eV": 2.97}}, {"height_ang": -1.51, "segregation_energy_eV": {"r2SCAN": 0.15}, "r2SCAN": {"neighbours_ang": "1 N at 1.041, 1 Ga at 1.979, 1 Ga at 2.092, 1 Ga at 2.118, 1 N at 2.119", "bader_charge_e": 0.37, "gap_on_a_mesh_that_misses_the_band_edges_eV": 3.07}}, {"height_ang": -2.54, "segregation_energy_eV": {"r2SCAN": 0.164}, "r2SCAN": {"neighbours_ang": "1 N at 1.007, 1 Ga at 1.876, 1 Ga at 2.334, 1 Ga at 2.351", "bader_charge_e": 0.25, "gap_on_a_mesh_that_misses_the_band_edges_eV": 3.07}}, {"height_ang": -2.58, "segregation_energy_eV": {"r2SCAN": 0.148}, "r2SCAN": {"neighbours_ang": "1 N at 1.033, 1 Ga at 1.997, 1 Ga at 2.080, 1 Ga at 2.115, 1 N at 2.234, 1 N at 2.371", "bader_charge_e": 0.37, "gap_on_a_mesh_that_misses_the_band_edges_eV": 3.08}}, {"height_ang": -3.34, "segregation_energy_eV": {"r2SCAN": 0.266}, "r2SCAN": {"neighbours_ang": "1 N at 1.031, 1 Ga at 1.920, 1 Ga at 2.131, 1 Ga at 2.151, 1 N at 2.179", "bader_charge_e": 0.37, "gap_on_a_mesh_that_misses_the_band_edges_eV": 3.07}}, {"height_ang": -3.41, "segregation_energy_eV": {"r2SCAN": -0.026}, "r2SCAN": {"neighbours_ang": "1 N at 1.008, 1 Ga at 1.896, 1 Ga at 2.341", "bader_charge_e": 0.24, "gap_on_a_mesh_that_misses_the_band_edges_eV": 3.04}}, {"height_ang": -4.0, "segregation_energy_eV": {"r2SCAN": 0.106}, "r2SCAN": {"neighbours_ang": "1 N at 1.030, 1 Ga at 2.004, 1 Ga at 2.076, 1 Ga at 2.135, 1 N at 2.241, 1 N at 2.348", "bader_charge_e": 0.37, "gap_on_a_mesh_that_misses_the_band_edges_eV": 3.07}}, {"height_ang": -4.07, "segregation_energy_eV": {"r2SCAN": -0.003}, "r2SCAN": {"neighbours_ang": "1 N at 1.009, 1 Ga at 1.922", "bader_charge_e": 0.25, "gap_on_a_mesh_that_misses_the_band_edges_eV": 3.06}}, {"height_ang": -4.69, "segregation_energy_eV": {"r2SCAN": 0.122}, "r2SCAN": {"neighbours_ang": "1 N at 1.031, 2 Ga at 2.046, 1 Ga at 2.111, 2 N at 2.285", "bader_charge_e": 0.37, "gap_on_a_mesh_that_misses_the_band_edges_eV": 3.07}}, {"height_ang": -4.79, "segregation_energy_eV": {"r2SCAN": 0.168}, "r2SCAN": {"neighbours_ang": "1 N at 1.017, 1 Ga at 1.867, 1 Ga at 2.239, 1 Ga at 2.254, 1 N at 2.311", "bader_charge_e": 0.25, "gap_on_a_mesh_that_misses_the_band_edges_eV": 3.05}}, {"height_ang": -5.07, "segregation_energy_eV": {"r2SCAN": 0.104}, "r2SCAN": {"neighbours_ang": "1 N at 1.032, 1 Ga at 2.026, 1 Ga at 2.059, 1 Ga at 2.099, 1 N at 2.268, 1 N at 2.309", "bader_charge_e": 0.36, "gap_on_a_mesh_that_misses_the_band_edges_eV": 3.08}}, {"height_ang": -10.05, "segregation_energy_eV": {"r2SCAN": 0.174}, "r2SCAN": {"neighbours_ang": "1 N at 1.019, 1 Ga at 1.861, 1 Ga at 2.233, 1 Ga at 2.245, 1 N at 2.312", "bader_charge_e": 0.26, "gap_on_a_mesh_that_misses_the_band_edges_eV": 3.02}}, {"height_ang": -10.44, "role": "the reference", "stands_at_eV": 0.0, "r2SCAN": {"neighbours_ang": "1 N at 1.009, 1 Ga at 1.920", "bader_charge_e": 0.25, "gap_on_a_mesh_that_misses_the_band_edges_eV": 3.02}}, {"height_ang": 10.83, "segregation_energy_eV": {"r2SCAN": 0.174}, "r2SCAN": {"neighbours_ang": "1 N at 1.019, 1 Ga at 1.861, 1 Ga at 2.232, 1 Ga at 2.244, 1 N at 2.306", "bader_charge_e": 0.26, "gap_on_a_mesh_that_misses_the_band_edges_eV": 3.01}}, {"height_ang": 11.05, "segregation_energy_eV": {"r2SCAN": 0.128}, "r2SCAN": {"neighbours_ang": "1 N at 1.031, 1 Ga at 2.040, 1 Ga at 2.047, 1 Ga at 2.109, 1 N at 2.292, 1 N at 2.297", "bader_charge_e": 0.37, "gap_on_a_mesh_that_misses_the_band_edges_eV": 3.04}}, {"height_ang": -11.42, "segregation_energy_eV": {"r2SCAN": 0.128}, "r2SCAN": {"neighbours_ang": "1 N at 1.031, 1 Ga at 2.039, 1 Ga at 2.048, 1 Ga at 2.110, 1 N at 2.290, 1 N at 2.297", "bader_charge_e": 0.37, "gap_on_a_mesh_that_misses_the_band_edges_eV": 3.04}}], "clean_fault_r2SCAN": {"energy_mJ_per_m2": 1021, "expansion_along_the_normal_ang": 0.185, "volume_for_each_site_ang3": 11.47}, "perfect_crystal_r2SCAN": {"space_group": "P6_3mc (186)", "unstrained_cell_to_which_the_indices_refer": {"a_ang": 3.184, "b_ang": 3.184, "c_ang": 5.184, "alpha": 90.0, "beta": 90.0, "gamma": 120.0}, "bulk_modulus_at_fixed_shape_and_sites_GPa": 197, "unstrained_gap_eV": 2.37}, "structures_r2SCAN": {"about": "The atoms are those nearest the guest, in Å from it, with z along the fault's normal.", "cell_ang": [[10.369, 0.0, 0.0], [0.0, 11.029, 0.0], [-2.592, 0.0, 24.063]], "at_a_height_of_-0.46_ang": ["H 0.000 0.000 0.000", "N -0.164 -0.974 -0.277", "Ga -0.952 -0.526 -2.038", "Ga -0.973 -1.541 1.427", "Ga 1.754 -1.450 -0.445", "N -0.301 1.298 -2.050", "Ga -0.959 2.213 -0.495", "N -0.292 2.106 1.358", "Ga 1.652 1.256 -2.035", "N -0.303 -0.611 2.952", "Ga 1.656 2.167 1.389", "N 2.326 -1.457 1.409", "N 2.310 -0.571 -2.036", "N 2.294 2.122 -0.467", "Ga -0.945 1.225 2.929", "Ga 1.647 -0.567 2.952", "N -2.897 -1.475 1.389", "N -2.881 -0.601 -2.013"], "at_the_reference": ["H 0.000 0.000 0.000", "N -1.009 -0.002 0.000", "Ga 1.920 -0.003 0.000", "Ga -1.449 0.948 1.651", "Ga -1.449 0.947 -1.651", "Ga -1.449 -1.905 0.000", "N 1.902 0.935 1.628", "N 1.902 0.936 -1.628", "N 1.902 -1.883 0.000", "N -0.744 2.748 1.594", "N -0.744 2.748 -1.594", "N -0.743 0.003 3.180", "N -0.743 0.001 -3.180", "N -0.744 -2.758 1.586", "N -0.744 -2.758 -1.586", "Ga 1.210 2.763 -1.595", "Ga 1.210 2.763 1.594", "Ga 1.210 -2.764 -1.604", "Ga 1.210 -2.764 1.603", "Ga 1.211 -0.010 3.197", "Ga 1.211 -0.009 -3.198"]}, "run_times": ["r²SCAN relaxation of the perfect crystal, in the DFT code (4 atoms): 12 s on 8 vCPUs (AMD EPYC).", "a search of a boundary's structures on the learned potential PET-MAD (60 atoms): 46 s on 16 vCPUs (AMD EPYC).", "r²SCAN relaxation of a fault, with single points of it and of the perfect crystal, in the DFT code (60 atoms): 368 s on 16 vCPUs (AMD EPYC).", "a search of a guest's sites and forms on the learned potential PET-MAD (240 atoms): 380 s on 16 vCPUs (Intel Xeon).", "r²SCAN runs of the wide cell without a guest, in the DFT code, 2 runs (240 atoms): 68 to 142 s each on 16 vCPUs (AMD EPYC, Intel Xeon).", "r²SCAN relaxation and single point of a guest at one site, in the DFT code, 36 runs (241 atoms): 352 to 2,512 s each on 16 vCPUs (AMD EPYC, Intel Xeon).", "HSE06 single points on r²SCAN's structures, in the DFT code (241 atoms): 2,227 s on 32 vCPUs (Intel Xeon).", "PBEsol search for the perfect crystal's volume, in the DFT code (4 atoms): 4 s on 8 vCPUs (AMD EPYC).", "PBEsol single points on r²SCAN's structures, in the DFT code, 2 runs (241 atoms): 216 to 382 s each on 16 vCPUs (Intel Xeon)."]}